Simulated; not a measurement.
{"formula": "Ba5Zr2N6", "space_group": "P-1", "property": "effective masses", "method": {"name": "r²SCAN without spin–orbit coupling or phonons, as the bare bands' conductivity masses, averaged over each edge's carriers at 300 K", "program": "The DFT code and BoltzTraP2 26.3.1", "known_error": "We have no test on bands as narrow as its holes', whose masses depend strongly on the functional, and whose real carriers often hop as small polarons, while in our tests the electrons' masses of 12 semiconductors were 8% off HSE06's."}, "notes": ["A carrier's mass is the harmonic mean over directions.", "The distance to the next band is the least at one k-point, among the states within 0.1 eV of the edge.", "Coordinates of k are in the reciprocal axes of the conventional cell.", "The remaining notes are on the crystal's structure and ground state.", "The gap in r²SCAN is typically 20 to 30% too narrow, by our tests."], "caution": "The crystal's structure or ground state is in some doubt; see the notes after the results.", "structure": {"cell": {"a": 6.677, "b": 9.926, "c": 9.94, "alpha": 105.79, "beta": 102.45, "gamma": 108.5}, "sites": [["Ba", "2i", 0.0261, 0.2087, 0.037], ["Ba", "2i", 0.1273, 0.3493, 0.44], ["Ba", "2i", 0.1795, 0.9319, 0.396], ["Ba", "2i", 0.189, 0.4921, 0.865], ["Ba", "2i", 0.4374, 0.0918, 0.8717], ["Zr", "2i", 0.4233, 0.6483, 0.3075], ["Zr", "2i", 0.4614, 0.7398, 0.7032], ["N", "2i", 0.2279, 0.6679, 0.1338], ["N", "2i", 0.2547, 0.0602, 0.1939], ["N", "2i", 0.2385, 0.758, 0.8128], ["N", "2i", 0.2625, 0.1837, 0.6458], ["N", "2i", 0.2736, 0.677, 0.477], ["N", "2i", 0.4464, 0.433, 0.2593]], "relaxed_in": "r²SCAN", "starting_structure": "a guess, made by putting other elements into another crystal's structure, and relaxing or resizing it with learned potentials"}, "values": {"electron_mass_mₑ": 0.62, "electron_masses_by_direction_mₑ": {"at 21° from [1−10]": 0.52, "at 17° from the normal to the bc plane": 0.66, "at 13° from c": 0.7}, "electron_density_of_states_mass_mₑ": 0.59, "effective_density_of_conduction_states_at_300_K_per_cm3": 1.1e+19, "conduction_bottom_at": "Γ", "distance_to_the_next_conduction_band_eV": 0.57, "hole_mass_mₑ": 5.6, "hole_masses_by_direction_mₑ": {"at 18° from c": 3.8, "at 11° from the normal to the bc plane": 4.8, "at 21° from [011]": 18}, "hole_density_of_states_mass_mₑ": 8.8, "effective_density_of_valence_states_at_300_K_per_cm3": 6.5e+20, "valence_top_at": "zone-boundary point k = (0.5, 0, −0.5)", "distance_to_the_next_valence_band_eV": 0.01}, "ground_state": {"method": "r²SCAN", "program": "dft", "energy_above_hull_meV_per_atom": 8, "magnetic_order": "none"}, "notes_on_the_results": {"notes": ["The remaining notes are on the crystal's structure and ground state.", "Learned potentials relaxed some other structures of this formula and put them higher, and DFT didn't calculate them, so one may still be lower."]}, "run_times": {"this_property": ["r²SCAN single point with band energies, 6 runs (26 atoms, 24 k-points): from 9 s (bands at 1 k-point) to 72 s (bands at 320 k-points) on 16 vCPUs (AMD EPYC), summing to 4.0 min.", "BoltzTraP2, band interpolation and Boltzmann transport (26 atoms, 12 bands, 565 irreducible k-points): 10 s on 4 vCPUs (AMD EPYC).", "Together these used 64 vCPU-minutes."]}}